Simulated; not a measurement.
{"material": "Pm-3m HoRh(110) on Pnma YCuS₂(100)", "family": "metals on semiconductors and insulators", "design": {"substrate": "YCuS2", "film": "HoRh", "fit": 1}, "method": "One abrupt interface between two stoichiometric slabs in vacuum, at 0 K, with the film strained to the substrate. Indices are on the axes of each space group's standard setting. Each crystal was relaxed beforehand in r²SCAN+rVV10 in VASP. The learned potential PET-MAD ranked its faces and endings, and with D3 chose the arrangement, and but for magnetic metals and some other magnets set the film's thinning and inner displacements and each slab's far face, which DFT holds as they are. r²SCAN+rVV10 in our DFT code (PAW, 480 eV, dipole correction) relaxed up to 6 Å on each side of the interface, and the same atoms of each slab alone, for up to three pairs of endings. The values are those of the pair with the highest work of separation less the cost of its two cuts, which is the potential's less what the bare slabs gain in DFT. Band edges are those of the unstrained bulk crystals in HSE06, plus any spin–orbit shift from r²SCAN in VASP, lined up by the atoms' potentials in each slab's middle, and followed to the interface along any field there.", "check_against_measurements": {"summary": "The barriers were compared with published measurements on 249 pairs, whatever face was measured and with a pair's two barriers related by its measured gap, and were 0.45 eV off for electrons and 0.53 for holes (root mean square), with the largest misses on wide gaps. Their differences between two substrates under one metal beat predicting none, though for electrons only narrowly without the gaps of over 5 eV, but those between two metals on one substrate didn't: they were 0.44 eV off against 0.38, though 70% of those measured at 0.2 eV or more had the right sign. The works were compared with those of 62 pairs, mostly from liquid drops on ceramics or glass and then raised by 28% (the median by which the solid metals' calculated surface energies exceed their liquids' measured surface tensions), and were 0.76 J/m² too high on average, most of all on nitrides, SiC and diamond, and their differences were worse than predicting none (1.04 against 0.54 J/m²). The dipole is unchecked. Where two metals' barriers were calculated to differ by 0.65 eV or more, the measured difference was typically a third of that, so a ranking of metals is the calculation's, and may not hold in real contacts. The 25 electron barriers that were calculated at 0.6 eV or less, with 1.5 eV or more for holes, were 0.5 eV too low on average. About a fifth of the library was added after this comparison: most of its magnets, ordered alloys and semimetals, every crystal of over 24 atoms, and those with Pr, Nd or a noble gas. Eleven electron barriers with those metals, seven of them Cr's, were then 0.77 eV off, or 0.43 without Cr on BN, which was 2.2 eV too low. Three more were stopped unfinished.", "properties": {"electron barrier": {"bar": "missed, with an error in a change of substrate of 0.63 eV, against a bar of 0.40 and 1.31 for predicting no change", "least_change_taken_as_resolved": "0.65 eV"}, "hole barrier": {"bar": "missed, with an error in a change of substrate of 0.80 eV, against a bar of 0.40 and 1.71 for predicting no change", "least_change_taken_as_resolved": "0.8 eV"}}, "failed": {"a barrier's change between two metals on one substrate": "an error of 0.44 eV, against a bar of 0.40 and 0.38 for predicting no change", "work of separation": "an error in a change of 1.04 J/m², against a bar of 0.45 and 0.54 for predicting no change"}}, "known_limit": "Against measurements of liquid metals on crystals with a gap, this method's works of separation did worse than predicting no change. They are those of ideal, clean faces, and can be many times the measured ones, above all on diamond, SiC and nitrides. Where our DFT code holds a lanthanide's 4f shell in the core, it uses pslibrary's PAW files with an added f projector. That projector was set by agreement with VASP, so a repeat in VASP isn't wholly independent.", "warnings": ["The 4f electrons of Ho are held in the core, as for a trivalent atom, by pslibrary's PAW files with an added f projector that was set by agreement with VASP.", "Nothing tests how far the two crystals would react in time, or whether this interface could be grown. Other faces, endings or oxygen contents can give very different values."], "substrate": {"formula": "YCuS2", "space_group": "Pnma", "lattice_lengths_A": [13.398, 3.93, 6.229], "face": "(100)", "cells_in_the_ending": 1, "outer_planes_before_relaxing": "S, Y at 0.9 Å, CuS at 2.2 Å", "on_the_relaxed_bare_face": "each element's outermost atom lies at a depth of 0.0 Å for S, 1.1 Å for Y and 2.1 Å for Cu", "hse06_gap_eV": 2.65, "r2scan_rvv10_gap_without_spin_orbit_coupling_eV": 1.89, "spin_orbit_coupling_included": true, "bare_ionisation_energy_eV": 6.23, "bare_electron_affinity_eV": 3.58}, "film": {"formula": "HoRh", "space_group": "Pm-3m", "lattice_lengths_A": [3.374, 3.374, 3.374], "face": "(110)", "cells_in_the_ending": 1, "outer_planes_before_relaxing": "HoRh, HoRh at 2.4 Å", "on_the_relaxed_bare_face": "each element's outermost atom lies at a depth of 0.0 Å for Ho and 0.3 Å for Rh", "note": "The lattice lengths are the unstrained crystal's, and the bare levels the strained film's.", "bare_work_function_eV": 3.78}, "fit": "8 cells of HoRh(110) on 5 of YCuS₂(100), with [2-2-1] along [02-1], in 122.4 Å² and 200 atoms; the film is strained by −0.7% and −4.3% in the plane and +2.8% along its normal", "values": {"electron_barrier_eV": 0.61, "hole_barrier_eV": 2.04, "work_of_separation_J_per_m2": 1.25, "shortest_distance_across_A": 2.42, "interface_dipole_eV": -0.4}, "standard_errors": {}, "definitions": {"electron_barrier_eV": "The substrate's conduction edge less the Fermi level.", "hole_barrier_eV": "The Fermi level less the substrate's valence edge.", "work_of_separation_J_per_m2": "The energy to part the interface into two relaxed slabs, with the film still strained.", "shortest_distance_across_A": "The shortest distance between an atom of the substrate and one of the film.", "interface_dipole_eV": "How far joining raises the film's levels against the substrate's, from where a common vacuum level puts them."}, "search": ["the learned potential PET-MAD, with D3's dispersion, relaxed 32 placings, and has a work of separation of 1.36 J/m² for this one", "YCuS₂ ends, before relaxing and in one cell of its face, in S, Y at 0.9 Å, CuS at 2.2 Å", "HoRh ends, before relaxing and in one cell of its face, in HoRh, HoRh at 2.4 Å", "the potential has no spin, and was given Y in place of Ho"], "other_endings": [], "bonding": "shortest distance across 2.42 Å (Rh–S, the film's atom first); contacts within 1.17 times their covalent radii and 0.7 Å of both atoms' shortest: Rh–S 3.3 per nm² at 2.42–2.52 Å, Ho–S 7.4 per nm² at 2.56–3.10 Å, Rh–Y 3.3 per nm² at 2.88–3.77 Å, Ho–Y 2.5 per nm² at 3.31–3.43 Å", "structure": {"cell_A": [[-7.86, 6.229, 0.0], [-3.93, -12.458, 0.0], [0.0, 0.0, 44.8]], "symbols": "S Y Cu S S Cu Y S S Y Cu S S Cu Y S S Y Cu S S Cu Y S S Y Cu S S Cu Y S S Y Cu S S Cu Y S S Y Cu S S Cu Y S S Y Cu S S Cu Y S S Y Cu S S Cu Y S S Y Cu S S Cu Y S S Y Cu S S Cu Y S S Y Cu S S Cu Y S S Y Cu S S Cu Y S S Y Cu S S Cu Y S S Y Cu S S Cu Y S S Y Cu S S Cu Y S Ho Rh Ho Rh Ho Rh Ho Rh Ho Rh Ho Rh Ho Rh Ho Rh Ho Rh Ho Rh Ho Rh Ho Rh Ho Rh Ho Rh Ho Rh Ho Rh Ho Rh Ho Rh Ho Rh Ho Rh Ho Rh Ho Rh Ho Rh Ho Rh Ho Rh Ho Rh Ho Rh Ho Rh Ho Rh Ho Rh Ho Rh Ho Rh Ho Rh Ho Rh Ho Rh Ho Rh Ho Rh Ho Rh Ho Rh Ho Rh", "substrate_atoms": 120, "positions_from_the_learned_potential_A": [[-4.91, -1.52, 6.97], [-6.87, -6.42, 8.03], [-4.9, -2.37, 9.07], [-4.91, -4.72, 9.18], [-6.88, -1.59, 10.29], [-6.88, -3.92, 10.3], [-4.91, -0.02, 11.51], [-6.88, -4.74, 12.44], [-4.91, -1.62, 13.67], [-6.88, -3.14, 14.61], [-4.91, -0.77, 15.79], [-4.91, -4.66, 15.89], [-6.88, -1.57, 16.92], [-6.88, -5.46, 17.03], [-4.91, -3.09, 18.2], [-6.88, -4.61, 19.14], [-4.91, -1.49, 20.37], [-6.88, -6.2, 21.22], [-4.99, -2.26, 22.51], [-5.01, -4.63, 22.45], [-6.92, -1.46, 23.74], [-6.91, -3.79, 23.58], [-4.86, -0.15, 25.08], [-6.98, -4.55, 25.77], [-8.84, -7.74, 6.97], [-6.87, -0.19, 8.03], [-4.9, 3.86, 9.07], [-4.91, 1.51, 9.18], [-6.88, 4.64, 10.29], [-6.88, 2.31, 10.3], [-8.84, -6.25, 11.51], [-6.88, 1.49, 12.44], [-8.84, -7.85, 13.67], [-6.88, 3.09, 14.61], [-8.84, -7.0, 15.79], [-4.91, 1.57, 15.89], [-6.88, 4.66, 16.92], [-6.88, 0.77, 17.03], [-4.91, 3.14, 18.2], [-6.88, 1.62, 19.14], [-8.84, -7.72, 20.37], [-6.87, 0.05, 21.29], [-4.87, 3.82, 22.44], [-4.87, 1.48, 22.67], [-6.8, 4.69, 23.53], [-6.87, 2.33, 23.48], [-8.85, -6.17, 24.6], [-6.86, 1.95, 25.72], [-0.98, -1.52, 6.97], [-2.94, -6.42, 8.03], [-0.97, -2.37, 9.07], [-8.84, 1.51, 9.18], [-2.95, -1.59, 10.29], [-2.95, -3.92, 10.3], [-0.98, -0.02, 11.51], [-2.95, -4.74, 12.44], [-0.98, -1.62, 13.67], [-2.95, -3.14, 14.61], [-0.98, -0.77, 15.79], [-8.84, 1.57, 15.89], [-2.95, -1.57, 16.92], [-2.95, -5.46, 17.03], [-0.98, -3.09, 18.2], [-2.95, -4.61, 19.14], [-0.98, -1.49, 20.37], [-2.94, -6.19, 21.28], [-0.94, -2.34, 22.46], [-8.83, 1.54, 22.54], [-2.89, -1.47, 23.65], [-2.99, -3.76, 23.27], [-0.74, -0.03, 24.78], [-3.14, -4.54, 25.37], [-4.91, -7.74, 6.97], [-2.94, -0.19, 8.03], [-4.9, -8.6, 9.07], [-4.91, -10.95, 9.18], [-6.88, -7.82, 10.29], [-2.95, 2.31, 10.3], [-4.91, -6.25, 11.51], [-2.95, 1.49, 12.44], [-4.91, -7.85, 13.67], [-6.88, -9.37, 14.61], [-4.91, -7.0, 15.79], [-4.91, -10.89, 15.89], [-6.88, -7.8, 16.92], [-2.95, 0.77, 17.03], [-4.91, -9.32, 18.2], [-2.95, 1.62, 19.14], [-4.91, -7.72, 20.37], [-2.95, 0.04, 21.28], [-4.89, -8.51, 22.52], [-4.87, -10.87, 22.6], [-6.91, -7.81, 23.62], [-2.91, 2.28, 23.7], [-5.09, -6.15, 24.73], [-2.79, 1.37, 25.84], [-8.84, -1.52, 6.97], [-10.8, -6.42, 8.03], [-8.83, -2.37, 9.07], [-8.84, -4.72, 9.18], [-2.95, -7.82, 10.29], [-10.81, -3.92, 10.3], [-8.84, -0.02, 11.51], [-10.81, -4.74, 12.44], [-8.84, -1.62, 13.67], [-10.81, -3.14, 14.61], [-8.84, -0.77, 15.79], [-8.84, -4.66, 15.89], [-2.95, -7.8, 16.92], [-10.81, -5.46, 17.03], [-8.84, -3.09, 18.2], [-10.81, -4.61, 19.14], [-8.84, -1.49, 20.37], [-10.81, -6.19, 21.23], [-8.89, -2.21, 22.55], [-8.86, -4.59, 22.48], [-2.97, -7.71, 23.75], [-10.78, -3.81, 23.69], [-8.9, 0.17, 25.12], [-10.64, -4.57, 25.93], [-6.46, 0.73, 37.83], [-9.17, -0.04, 37.54], [-8.67, 1.51, 35.26], [-6.95, -0.82, 35.35], [-6.46, 0.73, 32.79], [-9.17, -0.04, 32.79], [-8.69, 1.54, 30.37], [-6.95, -0.87, 30.38], [-6.55, 0.67, 28.03], [-9.13, -0.15, 28.01], [-3.03, -3.94, 37.83], [-5.73, -4.72, 37.54], [-5.24, -3.16, 35.26], [-3.52, -5.5, 35.35], [-3.02, -3.94, 32.79], [-5.73, -4.72, 32.79], [-5.26, -3.17, 30.3], [-3.53, -5.5, 30.28], [-3.05, -3.9, 27.84], [-5.67, -4.86, 27.92], [-7.45, -2.38, 37.83], [-10.15, -3.16, 37.54], [-9.66, -1.6, 35.26], [-7.94, -3.94, 35.35], [-7.45, -2.38, 32.79], [-10.15, -3.16, 32.79], [-9.61, -1.63, 30.35], [-7.94, -3.93, 30.23], [-7.39, -2.45, 27.58], [-10.12, -3.18, 27.96], [-4.01, -7.05, 37.83], [-6.71, -7.83, 37.54], [-6.22, -6.27, 35.26], [-4.5, -8.61, 35.35], [-4.01, -7.05, 32.79], [-6.71, -7.83, 32.79], [-6.21, -6.29, 30.33], [-4.47, -8.61, 30.26], [-3.87, -7.07, 27.87], [-6.68, -7.78, 27.95], [-8.43, -5.5, 37.83], [-11.13, -6.27, 37.54], [-10.64, -4.72, 35.26], [-8.92, -7.05, 35.35], [-8.43, -5.49, 32.79], [-11.13, -6.27, 32.79], [-10.67, -4.73, 30.31], [-8.94, -7.08, 30.27], [-8.46, -5.56, 27.9], [-11.21, -6.36, 27.68], [-4.99, -10.17, 37.83], [-3.76, 1.51, 37.54], [-7.2, -9.39, 35.26], [-1.55, 0.73, 35.35], [-4.99, -10.17, 32.79], [-3.76, 1.51, 32.79], [-7.2, -9.36, 30.28], [-1.55, 0.75, 30.21], [-5.0, -10.08, 27.68], [-3.88, 1.55, 28.0], [-5.48, 3.85, 37.83], [-8.18, 3.07, 37.54], [-7.69, 4.63, 35.26], [-5.97, 2.29, 35.35], [-5.48, 3.85, 32.79], [-8.18, 3.07, 32.79], [-7.67, 4.63, 30.23], [-5.95, 2.32, 30.26], [-5.52, 3.76, 27.53], [-8.26, 3.11, 27.92], [-2.04, -0.82, 37.83], [-4.75, -1.6, 37.54], [-4.25, -0.04, 35.26], [-2.53, -2.38, 35.35], [-2.04, -0.82, 32.79], [-4.74, -1.6, 32.79], [-4.25, -0.04, 30.39], [-2.53, -2.36, 30.31], [-2.14, -0.79, 27.85], [-4.81, -1.51, 27.95]], "relaxed_positions_A": [[-4.91, -1.52, 6.97], [-6.87, -6.42, 8.03], [-4.9, -2.37, 9.07], [-4.91, -4.72, 9.18], [-6.88, -1.59, 10.29], [-6.88, -3.92, 10.3], [-4.91, -0.02, 11.51], [-6.88, -4.74, 12.44], [-4.91, -1.62, 13.67], [-6.88, -3.14, 14.61], [-4.91, -0.77, 15.79], [-4.91, -4.66, 15.89], [-6.88, -1.57, 16.92], [-6.88, -5.46, 17.03], [-4.91, -3.09, 18.2], [-6.88, -4.61, 19.14], [-4.91, -1.49, 20.37], [-6.88, -6.22, 21.29], [-5.02, -2.3, 22.5], [-5.01, -4.66, 22.48], [-6.91, -1.46, 23.73], [-6.91, -3.8, 23.62], [-4.83, -0.23, 25.21], [-6.98, -4.52, 25.82], [-8.84, -7.74, 6.97], [-6.87, -0.19, 8.03], [-4.9, 3.86, 9.07], [-4.91, 1.51, 9.18], [-6.88, 4.64, 10.29], [-6.88, 2.31, 10.3], [-8.84, -6.25, 11.51], [-6.88, 1.49, 12.44], [-8.84, -7.85, 13.67], [-6.88, 3.09, 14.61], [-8.84, -7.0, 15.79], [-4.91, 1.57, 15.89], [-6.88, 4.66, 16.92], [-6.88, 0.77, 17.03], [-4.91, 3.14, 18.2], [-6.88, 1.62, 19.14], [-8.84, -7.72, 20.37], [-6.87, 0.03, 21.34], [-4.85, 3.8, 22.44], [-4.86, 1.48, 22.67], [-6.81, 4.69, 23.54], [-6.87, 2.34, 23.44], [-8.86, -6.21, 24.71], [-6.77, 1.87, 25.66], [-0.98, -1.52, 6.97], [-2.94, -6.42, 8.03], [-0.97, -2.37, 9.07], [-8.84, 1.51, 9.18], [-2.95, -1.59, 10.29], [-2.95, -3.92, 10.3], [-0.98, -0.02, 11.51], [-2.95, -4.74, 12.44], [-0.98, -1.62, 13.67], [-2.95, -3.14, 14.61], [-0.98, -0.77, 15.79], [-8.84, 1.57, 15.89], [-2.95, -1.57, 16.92], [-2.95, -5.46, 17.03], [-0.98, -3.09, 18.2], [-2.95, -4.61, 19.14], [-0.98, -1.49, 20.37], [-2.95, -6.22, 21.34], [-0.93, -2.34, 22.47], [-8.83, 1.55, 22.52], [-2.88, -1.47, 23.63], [-2.98, -3.72, 23.2], [-0.75, -0.05, 24.86], [-3.15, -4.52, 25.31], [-4.91, -7.74, 6.97], [-2.94, -0.19, 8.03], [-4.9, -8.6, 9.07], [-4.91, -10.95, 9.18], [-6.88, -7.82, 10.29], [-2.95, 2.31, 10.3], [-4.91, -6.25, 11.51], [-2.95, 1.49, 12.44], [-4.91, -7.85, 13.67], [-6.88, -9.37, 14.61], [-4.91, -7.0, 15.79], [-4.91, -10.89, 15.89], [-6.88, -7.8, 16.92], [-2.95, 0.77, 17.03], [-4.91, -9.32, 18.2], [-2.95, 1.62, 19.14], [-4.91, -7.72, 20.37], [-2.95, 0.04, 21.33], [-4.87, -8.54, 22.51], [-4.86, -10.89, 22.63], [-6.9, -7.81, 23.6], [-2.9, 2.27, 23.72], [-5.11, -6.19, 24.88], [-2.8, 1.38, 25.88], [-8.84, -1.52, 6.97], [-10.8, -6.42, 8.03], [-8.83, -2.37, 9.07], [-8.84, -4.72, 9.18], [-2.95, -7.82, 10.29], [-10.81, -3.92, 10.3], [-8.84, -0.02, 11.51], [-10.81, -4.74, 12.44], [-8.84, -1.62, 13.67], [-10.81, -3.14, 14.61], [-8.84, -0.77, 15.79], [-8.84, -4.66, 15.89], [-2.95, -7.8, 16.92], [-10.81, -5.46, 17.03], [-8.84, -3.09, 18.2], [-10.81, -4.61, 19.14], [-8.84, -1.49, 20.37], [-10.81, -6.19, 21.28], [-8.88, -2.26, 22.54], [-8.86, -4.62, 22.53], [-2.97, -7.72, 23.74], [-10.77, -3.84, 23.74], [-8.89, 0.2, 25.16], [-10.64, -4.55, 25.98], [-6.47, 0.76, 37.76], [-9.17, -0.02, 37.48], [-8.68, 1.54, 35.19], [-6.96, -0.8, 35.29], [-6.47, 0.76, 32.73], [-9.17, -0.02, 32.73], [-8.72, 1.58, 30.32], [-6.97, -0.83, 30.35], [-6.58, 0.71, 28.04], [-9.15, -0.11, 28.01], [-3.03, -3.91, 37.76], [-5.74, -4.69, 37.48], [-5.24, -3.13, 35.19], [-3.52, -5.47, 35.29], [-3.03, -3.91, 32.73], [-5.73, -4.69, 32.73], [-5.27, -3.13, 30.27], [-3.54, -5.46, 30.28], [-3.09, -3.84, 27.77], [-5.66, -4.84, 27.94], [-7.45, -2.35, 37.76], [-10.16, -3.13, 37.48], [-9.66, -1.58, 35.19], [-7.94, -3.91, 35.29], [-7.45, -2.35, 32.73], [-10.16, -3.13, 32.73], [-9.61, -1.6, 30.33], [-7.95, -3.92, 30.23], [-7.42, -2.42, 27.65], [-10.13, -3.18, 27.97], [-4.02, -7.03, 37.76], [-6.72, -7.8, 37.48], [-6.23, -6.25, 35.19], [-4.51, -8.58, 35.29], [-4.01, -7.03, 32.73], [-6.72, -7.8, 32.73], [-6.23, -6.27, 30.32], [-4.48, -8.6, 30.25], [-3.9, -7.03, 27.96], [-6.68, -7.76, 27.93], [-8.44, -5.47, 37.76], [-11.14, -6.25, 37.48], [-10.65, -4.69, 35.19], [-8.93, -7.03, 35.29], [-8.44, -5.47, 32.73], [-11.14, -6.25, 32.73], [-10.67, -4.7, 30.28], [-8.94, -7.06, 30.26], [-8.46, -5.55, 27.93], [-11.19, -6.36, 27.61], [-5.0, -10.14, 37.76], [-3.77, 1.54, 37.48], [-7.21, -9.36, 35.19], [-1.56, 0.76, 35.29], [-5.0, -10.14, 32.73], [-3.77, 1.54, 32.73], [-7.21, -9.33, 30.26], [-1.56, 0.8, 30.22], [-5.0, -10.05, 27.7], [-3.92, 1.61, 28.01], [-5.49, 3.87, 37.76], [-8.19, 3.1, 37.48], [-7.7, 4.65, 35.19], [-5.98, 2.32, 35.29], [-5.49, 3.87, 32.73], [-8.19, 3.1, 32.73], [-7.67, 4.65, 30.22], [-5.96, 2.33, 30.27], [-5.52, 3.76, 27.56], [-8.31, 3.18, 27.96], [-2.05, -0.8, 37.76], [-4.75, -1.58, 37.48], [-4.26, -0.02, 35.19], [-2.54, -2.36, 35.29], [-2.05, -0.8, 32.73], [-4.75, -1.58, 32.73], [-4.27, -0.01, 30.36], [-2.55, -2.34, 30.28], [-2.14, -0.73, 27.93], [-4.82, -1.45, 27.94]], "largest_force_eV_per_A": 0.039}, "run_times": ["structure search with the learned potential PET-MAD and D3 (200 atoms): 244 s on 16 vCPUs (AMD EPYC).", "r²SCAN+rVV10 potentials and edges of a bulk crystal in our DFT code (16 atoms): 5 s on 16 vCPUs (AMD EPYC).", "HSE06 band edges of a bulk crystal in our DFT code (16 atoms): 10 s on 16 vCPUs (AMD EPYC).", "r²SCAN+rVV10 relaxation of a slab in our DFT code, 3 runs (80 to 200 atoms): 151 to 1,458 s each on 16 vCPUs (Intel Xeon).", "r²SCAN+rVV10 single point of a slab in our DFT code (200 atoms): 440 s on 60 vCPUs (Intel Xeon).", "r²SCAN+rVV10 single point of a slab in our DFT code, 2 runs (80 to 120 atoms): 197 to 325 s each on 16 vCPUs (Intel Xeon)."]}